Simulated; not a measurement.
{"series": "Adsorption of oxidants on hydroxylated α-Al₂O₃(0001), with 15.3 bridging OH per nm²", "what_changes": "the oxidant", "about": "These values are gathered from the members' own records, and the series may have further members that aren't given here. A pair of members is compared in the methods that have both. The methods disagree on it if two put it in opposite orders, each by more than any stated margin, and it's otherwise too close to tell if one is within that margin. Signs are counted likewise. A percentage is null where the mean size is within the margin. Agreement between methods doesn't show that they're right.", "quantities": [{"quantity": "adsorption energy, in eV", "methods_and_checks": ["Plane-wave PAW DFT, with one adsorbate in a periodic slab's cell. A learned potential proposed the poses, r²SCAN+rVV10 relaxed the best, and the other functionals took its lowest structure, which they relaxed again on metals and left as it was elsewhere, so another form may be lower in them. Each value is for the lowest structure found in which the adsorbate stays whole, counted from the clean slab and the free adsorbate, and is negative for binding. A member that reacted in every start, or in effect in its lowest structure, is missing. Reactions weren't searched for and no barrier was calculated, so a member with no remark on a lower product may be only metastable too. Members can also differ in their cell, as each one's coverage shows, and unlike surfaces in their slab's thickness and in how fully they're ended."], "members": [{"member": "H2O", "note": "0.7 per nm²; hydrogen-bonded; its class is unchecked against measurements", "r²SCAN+rVV10": -0.7, "rev-vdW-DF2": -0.66, "RPBE-D3": -0.6, "HSE06-D3": -0.68, "ωB97M-V": -0.62}, {"member": "H2O2", "note": "0.7 per nm²; hydrogen-bonded; its class is unchecked against measurements", "r²SCAN+rVV10": -0.81, "rev-vdW-DF2": -0.76, "RPBE-D3": -0.71, "HSE06-D3": -0.75, "ωB97M-V": -0.73}, {"member": "O2", "note": "0.7 per nm²; no bond to the surface; its class is unchecked against measurements", "r²SCAN+rVV10": -0.15, "rev-vdW-DF2": -0.12, "RPBE-D3": -0.13, "HSE06-D3": -0.12, "ωB97M-V": -0.14}, {"member": "O3", "note": "0.7 per nm²; hydrogen-bonded; its class is unchecked against measurements; its own record has a doubt", "r²SCAN+rVV10": -0.46, "rev-vdW-DF2": -0.43, "RPBE-D3": -0.38, "HSE06-D3": -0.26}, {"member": "N2O", "note": "0.7 per nm²; hydrogen-bonded; its class is unchecked against measurements", "r²SCAN+rVV10": -0.35, "rev-vdW-DF2": -0.29, "RPBE-D3": -0.33, "HSE06-D3": -0.34, "ωB97M-V": -0.37}, {"member": "NO2", "note": "0.7 per nm²; hydrogen-bonded; its class is unchecked against measurements", "r²SCAN+rVV10": -0.37, "rev-vdW-DF2": -0.34, "RPBE-D3": -0.34, "HSE06-D3": -0.3, "ωB97M-V": -0.31}, {"member": "CO2", "note": "0.7 per nm²; hydrogen-bonded; its class is unchecked against measurements", "r²SCAN+rVV10": -0.41, "rev-vdW-DF2": -0.34, "RPBE-D3": -0.38, "HSE06-D3": -0.39, "ωB97M-V": -0.42}], "agreement": {"margin": 0.05, "all methods": {"on_each_member's_sign": {"agree": 7, "disagree": 0}, "on_each_pair's_order": {"agree": 15, "disagree": 2, "too_close_to_tell": 4}}, "rev-vdW-DF2 against r²SCAN+rVV10": {"on_each_member's_sign": {"agree": 7, "disagree": 0}, "on_each_pair's_order": {"agree": 17, "disagree": 0, "too_close_to_tell": 4}, "mean_difference": 0.0443, "mean_absolute_difference_as_percent_of_the_mean_size": 9.5, "mean_absolute_difference_in_changes_between_members_as_percent_of_their_mean_size": 7.2}, "RPBE-D3 against r²SCAN+rVV10": {"on_each_member's_sign": {"agree": 7, "disagree": 0}, "on_each_pair's_order": {"agree": 15, "disagree": 0, "too_close_to_tell": 6}, "mean_difference": 0.0543, "mean_absolute_difference_as_percent_of_the_mean_size": 11.7, "mean_absolute_difference_in_changes_between_members_as_percent_of_their_mean_size": 16.2}, "HSE06-D3 against r²SCAN+rVV10": {"on_each_member's_sign": {"agree": 7, "disagree": 0}, "on_each_pair's_order": {"agree": 15, "disagree": 1, "too_close_to_tell": 5}, "mean_difference": 0.0586, "mean_absolute_difference_as_percent_of_the_mean_size": 12.6, "mean_absolute_difference_in_changes_between_members_as_percent_of_their_mean_size": 25.6}, "ωB97M-V against r²SCAN+rVV10": {"on_each_member's_sign": {"agree": 6, "disagree": 0}, "on_each_pair's_order": {"agree": 12, "disagree": 0, "too_close_to_tell": 3}, "mean_difference": 0.0333, "mean_absolute_difference_as_percent_of_the_mean_size": 9.3, "mean_absolute_difference_in_changes_between_members_as_percent_of_their_mean_size": 18.7}}}]}